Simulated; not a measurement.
{"property": "wetting of a surface by a metal: the energies of its first pseudomorphic layers", "metal": "Rh", "substrate": "Pd(100)", "series": ["Whole layers on Pd(100), by the metal", "Whole layers of Rh, by the substrate"], "slab": "The slab was cut from the bulk crystal, and its lowest 2 atoms are held. Its cell has 9 atoms.", "method": "Plane-wave PAW DFT, with a dipole correction, a 17×17 k-mesh and 0.15 eV of Gaussian smearing, from which the energies are extrapolated to none. r²SCAN+rVV10 (cutoff 450 eV) chose the structures. PBEsol (420 eV), rev-vdW-DF2 (420 eV) and RPBE (420 eV) relaxed those again wherever they give a value, with no wider search. Each of these has its own lattice constant. In the DFT code each final energy had a search for lower electronic states with collinear spins, which doesn't try every magnetic order. There is no spin–orbit, zero-point or thermal term, and no vibrations were calculated. The free atom is in each method's lowest state, which needn't be the real atom's.", "search": "Each layer has one atom in the face's smallest cell. It was relaxed from each deep hollow of the best stack so far. Each method then relaxed the best again from a shifted start with no symmetry, while the other places may be saddles. The buried layer began as the first, with its atom and the substrate's top one swapped. The face's smallest cell allows nothing with a longer period, such as a slightly denser or looser layer, a dislocation, a ripple, or an alloy or antiferromagnetic order within a layer, any of which could lie lower. The clean face is unreconstructed too, which favours wetting where the real one reconstructs.", "definitions": "A layer's energy is the best stack's with it less the best without it, for each atom, over the unstrained bulk metal. If the first is negative, a whole layer is lower than large islands on this bare surface, so the metal wets it in equilibrium. If it's positive, this pseudomorphic layer alone doesn't wet.", "known_errors": "This method missed our own mark against measurements. In r²SCAN+rVV10 the first layer's sign gave the observed growth in 29 of 35 pairs, and wrongly said 'wets' in 1 and 'does not wet' in 5, while guessing that metals alone are wetted gets 29. Most of the latter misses are cobalt's. Real growth needn't be in equilibrium, and no nitride or carbide was among those pairs. On twelve of their own faces, metals' layers, which should be zero, were within 0.04 eV of it (about 1% of their cohesive energies). The smallest cell can hold a layer that isn't stable. Growing a stack layer by layer can miss a lower one. ", "doubts": ["Some of these results are doubtful; see the notes after them."], "layers'_energies_over_the_bulk_metal_eV": {"layer 1": {"r²SCAN+rVV10": 0.54, "PBEsol": 0.6, "rev-vdW-DF2": 0.59, "RPBE": 0.59}, "layer 2": {"r²SCAN+rVV10": 0.0, "PBEsol": -0.09, "rev-vdW-DF2": -0.08, "RPBE": -0.05}, "layer 3": {"r²SCAN+rVV10": 0.04, "PBEsol": -0.01, "rev-vdW-DF2": -0.01, "RPBE": 0.0}}, "agreement_on_the_sign": {"layer 1": "all 4 methods agree", "layer 2": "too close to tell, as a value is within 0.04 eV of zero", "layer 3": "too close to tell, as a value is within 0.04 eV of zero"}, "first_layer's_change_of_the_surface_energy_J_per_m2": {"r²SCAN+rVV10": 1.13, "PBEsol": 1.28, "rev-vdW-DF2": 1.24, "RPBE": 1.19}, "first_layer's_binding_against_free_atoms_eV": {"r²SCAN+rVV10": 5.25, "PBEsol": 6.07, "rev-vdW-DF2": 5.52, "RPBE": 4.4}, "first_layer_buried_under_the_substrate's_top_layer_over_lying_on_it_eV": {"r²SCAN+rVV10": -0.41, "PBEsol": -0.41, "rev-vdW-DF2": -0.4, "RPBE": -0.41}, "free_atom's_unpaired_electrons": {"r²SCAN+rVV10": 3.0, "PBEsol": 3.0, "rev-vdW-DF2": 3.0, "RPBE": 3.0}, "bulk_metal_cohesive_energy_eV": {"r²SCAN+rVV10": 5.79, "PBEsol": 6.68, "rev-vdW-DF2": 6.11, "RPBE": 4.99}, "in_r²SCAN+rVV10": {"surface_cell_ang": [[2.751, 0.0], [0.0, 2.751]], "bulk_metal": "fcc, with a = 3.788 Å", "principal_strains_of_the_layers_percent": {"against its own fcc (100)": [2.7, 2.7]}, "clean_slab": {"work_function_eV": 5.13}, "with 1 layer": {"neighbours_beneath_from_the_first_layer_up": ["4 Pd at 2.69 Å, and straight above Pd at a depth of 3.84 Å"], "bader_charges_from_the_first_layer_up_e": [0.03], "Hirshfeld_moments_from_the_first_layer_up_muB": [1.37], "top_layer's_d_band_centre_within_-10_to_8_eV_of_the_Fermi_level_eV": -1.67, "work_function_eV": 5.08, "atoms_ang": ["Pd 0.000 0.000 2.000", "Pd 1.376 1.376 3.945", "Pd 0.000 0.000 5.885", "Pd 1.376 1.376 7.838", "Pd 0.000 0.000 9.790", "Pd 1.376 1.376 11.737", "Pd 0.000 0.000 13.683", "Pd 1.376 1.376 15.642", "Pd 0.000 0.000 17.620", "Rh 1.376 1.376 19.478"]}, "with 2 layers": {"neighbours_beneath_from_the_first_layer_up": ["4 Pd at 2.74 Å, and straight above Pd at a depth of 3.90 Å", "4 Rh at 2.61 Å, and straight above Pd at a depth of 3.66 Å"], "bader_charges_from_the_first_layer_up_e": [0.1, -0.03], "Hirshfeld_moments_from_the_first_layer_up_muB": [0.82, 0.82], "top_layer's_d_band_centre_within_-10_to_8_eV_of_the_Fermi_level_eV": -1.8, "work_function_eV": 4.94, "atoms_ang": ["Pd 0.000 0.000 2.000", "Pd 1.376 1.376 3.945", "Pd 0.000 0.000 5.885", "Pd 1.375 1.375 7.839", "Pd 0.000 0.000 9.793", "Pd 1.375 1.375 11.741", "Pd -0.001 -0.001 13.685", "Pd 1.375 1.375 15.639", "Pd -0.001 -0.001 17.610", "Rh 1.375 1.375 19.539", "Rh 2.750 2.750 21.275"]}, "with 3 layers": {"neighbours_beneath_from_the_first_layer_up": ["4 Pd at 2.73 Å, and straight above Pd at a depth of 3.88 Å", "4 Rh at 2.66 Å, and straight above Pd at a depth of 3.73 Å", "4 Rh at 2.63 Å, and straight above Rh at a depth of 3.58 Å"], "bader_charges_from_the_first_layer_up_e": [0.03, 0.08, -0.05], "Hirshfeld_moments_from_the_first_layer_up_muB": [0.23, -0.12, -0.37], "top_layer's_d_band_centre_within_-10_to_8_eV_of_the_Fermi_level_eV": -1.68, "work_function_eV": 5.06, "atoms_ang": ["Pd 0.000 0.000 2.000", "Pd 1.376 1.376 3.945", "Pd 0.001 0.001 5.885", "Pd 1.377 1.377 7.837", "Pd 0.002 0.002 9.789", "Pd 1.379 1.379 11.737", "Pd 0.004 0.004 13.680", "Pd 1.380 1.380 15.633", "Pd 0.004 0.004 17.596", "Rh 1.380 1.380 19.509", "Rh 2.755 2.755 21.323", "Rh 4.131 4.131 23.086"]}, "with the buried layer": {"top_atoms_ang": ["Pd 0.000 0.000 13.686", "Pd 1.376 1.376 15.668", "Rh 0.000 0.000 17.569", "Pd 1.376 1.376 19.435"]}}, "notes_on_the_results": {"doubts": ["The program questioned the state or energy of the stack of 2 in r²SCAN+rVV10 (unconfirmed_state), the stack of 3 in r²SCAN+rVV10 (unconfirmed_state) and the clean slab in RPBE (unconfirmed_state).", "The clean slab is magnetic in r²SCAN+rVV10 and RPBE, which may be an artefact, and the energies there include whatever of that magnetism the metal quenches."]}, "run_times": ["r²SCAN+rVV10 relaxation of a bulk metal in the DFT code, 2 runs (1 atoms): 9 s each on 8 vCPUs (AMD EPYC).", "r²SCAN+rVV10 relaxation of a clean slab (9 atoms): 262 s on 16 vCPUs (AMD EPYC).", "r²SCAN+rVV10 relaxation of whole layers, with the search for lower states, in the DFT code, 4 runs (10 to 12 atoms): 145 to 559 s each on 8 vCPUs (AMD EPYC).", "r²SCAN+rVV10 relaxation of whole layers from a shifted start, with no symmetry, in the DFT code, 8 runs (10 to 12 atoms): 84 to 274 s each on 8 vCPUs (AMD EPYC).", "PBEsol relaxation of a bulk metal in the DFT code, 2 runs (1 atoms): 7 to 8 s each on 8 vCPUs (AMD EPYC).", "PBEsol relaxation of a clean slab (9 atoms): 21 s on 16 vCPUs (AMD EPYC).", "PBEsol relaxation of whole layers, with the search for lower states, in the DFT code, 4 runs (10 to 12 atoms): 118 to 152 s each on 8 vCPUs (AMD EPYC).", "PBEsol relaxation of whole layers from a shifted start, with no symmetry, in the DFT code, 4 runs (10 to 12 atoms): 52 to 80 s each on 8 vCPUs (AMD EPYC).", "rev-vdW-DF2 relaxation of a bulk metal in the DFT code, 2 runs (1 atoms): 8 to 9 s each on 8 vCPUs (AMD EPYC).", "rev-vdW-DF2 relaxation of a clean slab (9 atoms): 27 s on 16 vCPUs (AMD EPYC).", "rev-vdW-DF2 relaxation of whole layers, with the search for lower states, in the DFT code, 4 runs (10 to 12 atoms): 109 to 154 s each on 8 vCPUs (AMD EPYC).", "rev-vdW-DF2 relaxation of whole layers from a shifted start, with no symmetry, in the DFT code, 4 runs (10 to 12 atoms): 53 to 112 s each on 8 vCPUs (AMD EPYC).", "RPBE relaxation of a bulk metal in the DFT code, 2 runs (1 atoms): 8 to 12 s each on 8 vCPUs (AMD EPYC).", "RPBE relaxation of a clean slab (9 atoms): 18 s on 16 vCPUs (AMD EPYC).", "RPBE relaxation of whole layers, with the search for lower states, in the DFT code, 4 runs (10 to 12 atoms): 86 to 210 s each on 8 vCPUs (AMD EPYC).", "RPBE relaxation of whole layers from a shifted start, with no symmetry, in the DFT code, 4 runs (10 to 12 atoms): 85 to 158 s each on 8 vCPUs (AMD EPYC).", "r²SCAN+rVV10 single point of a clean slab, with the search for lower states, in the DFT code (9 atoms): 216 s on 16 vCPUs (AMD EPYC).", "r²SCAN+rVV10 states of a free atom in the DFT code (1 atoms): 35 s on 8 vCPUs (AMD EPYC).", "PBEsol single point of a clean slab, with the search for lower states, in the DFT code (9 atoms): 96 s on 16 vCPUs (AMD EPYC).", "PBEsol states of a free atom in the DFT code (1 atoms): 15 s on 8 vCPUs (AMD EPYC).", "rev-vdW-DF2 single point of a clean slab, with the search for lower states, in the DFT code (9 atoms): 69 s on 16 vCPUs (AMD EPYC).", "rev-vdW-DF2 states of a free atom in the DFT code (1 atoms): 26 s on 8 vCPUs (AMD EPYC).", "RPBE single point of a clean slab, with the search for lower states, in the DFT code (9 atoms): 121 s on 16 vCPUs (AMD EPYC).", "RPBE states of a free atom in the DFT code (1 atoms): 13 s on 8 vCPUs (AMD EPYC)."]}